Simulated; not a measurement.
{"formula": "Ag2ZnGeSe4", "space_group": "I-4", "property": "elastic stiffness", "method": {"name": "r²SCAN, from the stresses under strains of about 1% with the atoms relaxed, at 0 K", "program": "dft", "known_error": "In our tests of r²SCAN on semiconductors and insulators without moments, the bulk modulus was typically 6% from the measured one (167 crystals), and the shear modulus 4%, mostly too high (57)."}, "notes": ["The constants are the independent ones, in Voigt's notation, with x along a and y in the plane of a and b.", "The first three moduli are a polycrystal's, as Hill's means of Reuss's and Voigt's bounds, and they give the sound speeds and the Debye temperature. The hydrostatic bulk modulus is a single crystal's, in the limit of zero pressure. The minimum conductivity is Cahill's estimate of what vibrations alone would carry in the same solid fully disordered, at high temperature, and isn't the crystal's.", "An elastically stable crystal can still have unstable vibrations.", "The remaining notes are on the crystal's structure and ground state.", "r²SCAN puts Cu's and Ag's filled d levels too high, so such a compound's gap is typically 0.6 to 1.1 eV too narrow, and can close."], "values": {"bulk_modulus_GPa": 55.5, "shear_modulus_GPa": 15.7, "young_modulus_GPa": 43.1, "poisson_ratio": 0.37, "elastically_stable": true, "elastic_constants_GPa": {"C11": 73.5, "C12": 49.5, "C13": 48.2, "C33": 63.0, "C44": 18.4, "C66": 25.3, "C16": -0.3}, "density_g_per_cm3": 5.6, "hydrostatic_bulk_modulus_GPa": 55.2, "bulk_modulus_bounds_GPa": [55.2, 55.8], "shear_modulus_bounds_GPa": [14.7, 16.7], "universal_anisotropy_index": 0.67, "bulk_over_shear_modulus": 3.53, "young_moduli_along_x_y_z_GPa": [32.3, 32.3, 25.2], "linear_compressibilities_along_x_y_z_per_TPa": [4.77, 4.77, 8.57], "longitudinal_sound_speed_km_per_s": 3.7, "transverse_sound_speed_km_per_s": 1.68, "mean_sound_speed_km_per_s": 1.89, "debye_temperature_K": 193, "minimum_lattice_thermal_conductivity_W_per_m_K": 0.46}, "structure": {"cell": {"a": 6.007, "c": 11.011}, "sites": [["Ag", "2a", 0, 0, 0], ["Ag", "2c", 0, 0.5, 0.25], ["Zn", "2b", 0, 0, 0.5], ["Ge", "2d", 0, 0.5, 0.75], ["Se", "8g", 0.2171, 0.2576, 0.6261]], "relaxed_in": "r²SCAN", "starting_structure": "a guess, made by putting other elements into another crystal's structure, and relaxing or resizing it with learned potentials"}, "ground_state": {"method": "r²SCAN", "program": "dft", "energy_above_hull_meV_per_atom": 0, "magnetic_order": "none"}, "run_times": {"this_property": ["r²SCAN relaxation in a fixed cell for the elastic constants, 5 runs (8 atoms, 245 k-points): from 25 s (2 steps) to 3.8 min (9 steps) on 16 vCPUs, summing to 9.8 min.", "r²SCAN single point for the elastic constants (8 atoms, 245 k-points): 14 s on 4 vCPUs (AMD EPYC).", "Together these used 2.6 vCPU-hours."]}}